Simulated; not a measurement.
{"series": "Clusters of 2 atoms on Cu(100)", "what_changes": "the metal", "about": "These values are gathered from the members' own records, and the series may have further members that aren't given here. A pair of members is compared in the methods that have both. The methods disagree on it if two put it in opposite orders, each by more than any stated margin, and it's otherwise too close to tell if one is within that margin. Signs are counted likewise. A percentage is null where the mean size is within the margin. Agreement between methods doesn't show that they're right.", "quantities": [{"quantity": "binding per atom, against lone adatoms, in eV", "methods_and_checks": ["Slab DFT in our DFT code, on the lowest flat and heaped clusters that a search with learned potentials and DFT found. Each semilocal method relaxed those, and any hybrid's or VASP's values are single points. A positive binding is a gain. One that breaks or much stretches a bond of the slab counts as reacted, and is used only where no other was found, or where most clusters react. A cluster is heaped if an atom sits on top of others, or stands over 1.2 Å above one and clearly further from the slab, so an upright one counts. Any other is called flat, and can be tilted, puckered or even three-dimensional. Either may be a saddle. This method missed our own marks against measurements. In r²SCAN+rVV10, dimers' binding on metals had a median error of 47% (0.09 eV; always guessing the measured median gives 34%), too strong in 6 of 14, with the right sign in 10 of 11 changes over 0.1 eV. Lone atoms' binding, nearly all on metals, had a median error of 26% (0.53 eV; always guessing the measured median gives 15%), too strong in 21 of 26, with the right sign in 48 of 62 changes over 0.1 eV. Whether the flat cluster of six is the lower gave the observed wetting in 50 of 59 pairs, and wrongly said 'wets' in 9 and 'does not wet' in 0, while guessing that metals alone are wetted gets 50. No nitride, silica or passivated face was among these. The search can miss a form's lowest cluster, and the slab, its mesh or a sheet's cell can be too small. A search of twice the effort from another seed, on 25 random pairs whose surface mostly stays intact, ended over 0.1 eV lower for 8 of 129 structures and as much higher for 1 (by at most 1.2 eV, or 11% of that one's binding against free atoms). It found 6 forms that the first hadn't, and missed 3. With a denser mesh (and a metal one layer thicker) or a wider sheet, the binding per atom of 12 clusters of four against free atoms moved by at most 0.09 eV (2%). Heaped less flat moved by at most 0.11 eV (10% of its mean size), but for one case whose new search missed the lowest heap, by 2.0 eV."], "members": [{"member": "Ag", "r²SCAN+rVV10": 0.11, "RPBE": 0.08, "PBEsol": 0.12}, {"member": "Al", "r²SCAN+rVV10": 0.07, "RPBE": 0.07, "PBEsol": 0.06}, {"member": "Au", "r²SCAN+rVV10": 0.07, "RPBE": 0.03, "PBEsol": 0.09}, {"member": "Bi", "r²SCAN+rVV10": 0.09, "RPBE": 0.1, "PBEsol": 0.12}, {"member": "Co", "r²SCAN+rVV10": 0.22, "RPBE": 0.34}, {"member": "Cu", "r²SCAN+rVV10": 0.18, "RPBE": 0.15, "PBEsol": 0.19}, {"member": "Fe", "r²SCAN+rVV10": 0.31, "RPBE": 0.44}, {"member": "In", "r²SCAN+rVV10": 0.02, "RPBE": 0.0, "PBEsol": 0.02}, {"member": "Ir", "r²SCAN+rVV10": 0.55, "RPBE": 0.44, "PBEsol": 0.52}, {"member": "Mg", "r²SCAN+rVV10": 0.06, "RPBE": 0.07, "PBEsol": 0.05}, {"member": "Mn", "r²SCAN+rVV10": 0.15, "RPBE": 0.19, "PBEsol": 0.21}, {"member": "Mo", "r²SCAN+rVV10": 1.08, "RPBE": 1.37, "PBEsol": 1.68}, {"member": "Nb", "note": "Its own record lists doubts.", "r²SCAN+rVV10": 1.14, "RPBE": 1.29, "PBEsol": 1.37}, {"member": "Ni", "r²SCAN+rVV10": 0.31, "RPBE": 0.22}, {"member": "Pd", "note": "Its own record lists doubts.", "r²SCAN+rVV10": 0.12, "RPBE": 0.08, "PBEsol": 0.14}, {"member": "Pt", "note": "Its own record lists doubts.", "r²SCAN+rVV10": 0.11, "RPBE": 0.06, "PBEsol": 0.15}, {"member": "Re", "r²SCAN+rVV10": 1.25, "RPBE": 1.35, "PBEsol": 1.58}, {"member": "Rh", "r²SCAN+rVV10": 0.35, "RPBE": 0.26, "PBEsol": 0.34}, {"member": "Ru", "r²SCAN+rVV10": 0.66, "RPBE": 0.69, "PBEsol": 0.81}, {"member": "Sb", "r²SCAN+rVV10": 0.06, "RPBE": 0.07, "PBEsol": 0.09}, {"member": "Sn", "note": "Its own record lists doubts.", "r²SCAN+rVV10": 0.07, "RPBE": 0.07, "PBEsol": 0.07}, {"member": "Ta", "r²SCAN+rVV10": 1.08, "RPBE": 1.12, "PBEsol": 1.1}, {"member": "Ti", "r²SCAN+rVV10": 0.32, "RPBE": 0.44, "PBEsol": 0.45}, {"member": "W", "r²SCAN+rVV10": 1.51, "RPBE": 1.6, "PBEsol": 1.79}, {"member": "Zn", "r²SCAN+rVV10": 0.08, "RPBE": 0.04, "PBEsol": 0.08}], "agreement": {"margin": 0.04, "RPBE against r²SCAN+rVV10": {"on_each_member's_sign": {"agree": 22, "disagree": 0, "too_close_to_tell": 3}, "on_each_pair's_order": {"agree": 233, "disagree": 3, "too_close_to_tell": 64}, "mean_difference": 0.024, "mean_absolute_difference_as_percent_of_the_mean_size": 16.9, "mean_absolute_difference_in_changes_between_members_as_percent_of_their_mean_size": 21.7}, "PBEsol against r²SCAN+rVV10": {"on_each_member's_sign": {"agree": 21, "disagree": 0, "too_close_to_tell": 1}, "on_each_pair's_order": {"agree": 182, "disagree": 2, "too_close_to_tell": 47}, "mean_difference": 0.0864, "mean_absolute_difference_as_percent_of_the_mean_size": 22.1, "mean_absolute_difference_in_changes_between_members_as_percent_of_their_mean_size": 28.4}}}, {"quantity": "energy per atom over the bulk metal, in eV", "methods_and_checks": ["Slab DFT in our DFT code, on the lowest flat and heaped clusters that a search with learned potentials and DFT found. Each semilocal method relaxed those, and any hybrid's or VASP's values are single points. A positive binding is a gain. One that breaks or much stretches a bond of the slab counts as reacted, and is used only where no other was found, or where most clusters react. A cluster is heaped if an atom sits on top of others, or stands over 1.2 Å above one and clearly further from the slab, so an upright one counts. Any other is called flat, and can be tilted, puckered or even three-dimensional. Either may be a saddle. This method missed our own marks against measurements. In r²SCAN+rVV10, dimers' binding on metals had a median error of 47% (0.09 eV; always guessing the measured median gives 34%), too strong in 6 of 14, with the right sign in 10 of 11 changes over 0.1 eV. Lone atoms' binding, nearly all on metals, had a median error of 26% (0.53 eV; always guessing the measured median gives 15%), too strong in 21 of 26, with the right sign in 48 of 62 changes over 0.1 eV. Whether the flat cluster of six is the lower gave the observed wetting in 50 of 59 pairs, and wrongly said 'wets' in 9 and 'does not wet' in 0, while guessing that metals alone are wetted gets 50. No nitride, silica or passivated face was among these. The search can miss a form's lowest cluster, and the slab, its mesh or a sheet's cell can be too small. A search of twice the effort from another seed, on 25 random pairs whose surface mostly stays intact, ended over 0.1 eV lower for 8 of 129 structures and as much higher for 1 (by at most 1.2 eV, or 11% of that one's binding against free atoms). It found 6 forms that the first hadn't, and missed 3. With a denser mesh (and a metal one layer thicker) or a wider sheet, the binding per atom of 12 clusters of four against free atoms moved by at most 0.09 eV (2%). Heaped less flat moved by at most 0.11 eV (10% of its mean size), but for one case whose new search missed the lowest heap, by 2.0 eV."], "members": [{"member": "Ag", "r²SCAN+rVV10": 0.22, "RPBE": 0.05, "PBEsol": 0.21}, {"member": "Al", "r²SCAN+rVV10": -0.12, "RPBE": 0.05, "PBEsol": -0.1}, {"member": "Au", "r²SCAN+rVV10": -0.03, "RPBE": -0.23, "PBEsol": -0.01}, {"member": "Co", "r²SCAN+rVV10": 1.27, "RPBE": 1.4}, {"member": "Cu", "r²SCAN+rVV10": 0.54, "RPBE": 0.4, "PBEsol": 0.53}, {"member": "Fe", "r²SCAN+rVV10": 1.4, "RPBE": 1.33}, {"member": "Ir", "r²SCAN+rVV10": 2.0, "RPBE": 1.79, "PBEsol": 2.11}, {"member": "Mg", "r²SCAN+rVV10": -0.29, "RPBE": -0.08, "PBEsol": -0.31}, {"member": "Mo", "r²SCAN+rVV10": 2.24, "RPBE": 2.11, "PBEsol": 2.28}, {"member": "Nb", "note": "Its own record lists doubts.", "r²SCAN+rVV10": 1.89, "RPBE": 1.87, "PBEsol": 1.94}, {"member": "Ni", "r²SCAN+rVV10": 1.11, "RPBE": 0.95}, {"member": "Pd", "note": "Its own record lists doubts.", "r²SCAN+rVV10": 0.33, "RPBE": 0.14, "PBEsol": 0.39}, {"member": "Pt", "note": "Its own record lists doubts.", "r²SCAN+rVV10": 0.59, "RPBE": 0.38, "PBEsol": 0.68}, {"member": "Re", "r²SCAN+rVV10": 3.15, "RPBE": 3.01, "PBEsol": 3.25}, {"member": "Rh", "r²SCAN+rVV10": 1.34, "RPBE": 1.18, "PBEsol": 1.48}, {"member": "Ru", "r²SCAN+rVV10": 2.16, "RPBE": 2.1, "PBEsol": 2.44}, {"member": "Ta", "r²SCAN+rVV10": 2.63, "RPBE": 2.54, "PBEsol": 2.57}, {"member": "Ti", "r²SCAN+rVV10": 1.11, "RPBE": 1.3, "PBEsol": 1.24}, {"member": "W", "r²SCAN+rVV10": 3.31, "RPBE": 3.08, "PBEsol": 3.2}, {"member": "Zn", "r²SCAN+rVV10": -0.12, "RPBE": -0.14, "PBEsol": -0.12}], "agreement": {"margin": 0.04, "RPBE against r²SCAN+rVV10": {"on_each_member's_sign": {"agree": 18, "disagree": 1, "too_close_to_tell": 1}, "on_each_pair's_order": {"agree": 176, "disagree": 8, "too_close_to_tell": 6}, "mean_difference": -0.075, "mean_absolute_difference_as_percent_of_the_mean_size": 11.2, "mean_absolute_difference_in_changes_between_members_as_percent_of_their_mean_size": 12.1}, "PBEsol against r²SCAN+rVV10": {"on_each_member's_sign": {"agree": 16, "disagree": 0, "too_close_to_tell": 1}, "on_each_pair's_order": {"agree": 133, "disagree": 2, "too_close_to_tell": 1}, "mean_difference": 0.0488, "mean_absolute_difference_as_percent_of_the_mean_size": 5.7, "mean_absolute_difference_in_changes_between_members_as_percent_of_their_mean_size": 7.1}}}, {"quantity": "heaped less flat, for the whole cluster (positive if flat is lower), in eV", "methods_and_checks": ["Slab DFT in our DFT code, on the lowest flat and heaped clusters that a search with learned potentials and DFT found. Each semilocal method relaxed those, and any hybrid's or VASP's values are single points. A positive binding is a gain. One that breaks or much stretches a bond of the slab counts as reacted, and is used only where no other was found, or where most clusters react. A cluster is heaped if an atom sits on top of others, or stands over 1.2 Å above one and clearly further from the slab, so an upright one counts. Any other is called flat, and can be tilted, puckered or even three-dimensional. Either may be a saddle. This method missed our own marks against measurements. In r²SCAN+rVV10, dimers' binding on metals had a median error of 47% (0.09 eV; always guessing the measured median gives 34%), too strong in 6 of 14, with the right sign in 10 of 11 changes over 0.1 eV. Lone atoms' binding, nearly all on metals, had a median error of 26% (0.53 eV; always guessing the measured median gives 15%), too strong in 21 of 26, with the right sign in 48 of 62 changes over 0.1 eV. Whether the flat cluster of six is the lower gave the observed wetting in 50 of 59 pairs, and wrongly said 'wets' in 9 and 'does not wet' in 0, while guessing that metals alone are wetted gets 50. No nitride, silica or passivated face was among these. The search can miss a form's lowest cluster, and the slab, its mesh or a sheet's cell can be too small. A search of twice the effort from another seed, on 25 random pairs whose surface mostly stays intact, ended over 0.1 eV lower for 8 of 129 structures and as much higher for 1 (by at most 1.2 eV, or 11% of that one's binding against free atoms). It found 6 forms that the first hadn't, and missed 3. With a denser mesh (and a metal one layer thicker) or a wider sheet, the binding per atom of 12 clusters of four against free atoms moved by at most 0.09 eV (2%). Heaped less flat moved by at most 0.11 eV (10% of its mean size), but for one case whose new search missed the lowest heap, by 2.0 eV."], "members": [{"member": "Au", "r²SCAN+rVV10": 1.9, "RPBE": 1.16, "PBEsol": 1.81}, {"member": "Ir", "r²SCAN+rVV10": 2.45, "RPBE": 1.89, "PBEsol": 2.61}, {"member": "Pt", "note": "Its own record lists doubts.", "r²SCAN+rVV10": 2.92, "RPBE": 2.21, "PBEsol": 2.85}, {"member": "Ru", "r²SCAN+rVV10": 2.42, "RPBE": 1.86, "PBEsol": 2.48}, {"member": "Zn", "r²SCAN+rVV10": 1.34, "RPBE": 0.69, "PBEsol": 1.28}], "agreement": {"margin": 0.05, "all methods": {"on_each_member's_sign": {"agree": 5, "disagree": 0}, "on_each_pair's_order": {"agree": 9, "disagree": 0, "too_close_to_tell": 1}}, "RPBE against r²SCAN+rVV10": {"on_each_member's_sign": {"agree": 5, "disagree": 0}, "on_each_pair's_order": {"agree": 9, "disagree": 0, "too_close_to_tell": 1}, "mean_difference": -0.644, "mean_absolute_difference_as_percent_of_the_mean_size": 29.2, "mean_absolute_difference_in_changes_between_members_as_percent_of_their_mean_size": 13.7}, "PBEsol against r²SCAN+rVV10": {"on_each_member's_sign": {"agree": 5, "disagree": 0}, "on_each_pair's_order": {"agree": 9, "disagree": 0, "too_close_to_tell": 1}, "mean_difference": 0.0, "mean_absolute_difference_as_percent_of_the_mean_size": 4.0, "mean_absolute_difference_in_changes_between_members_as_percent_of_their_mean_size": 17.0}}}]}